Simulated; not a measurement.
{"material": "amorphous Si₆₀Y₄₀ oxide", "family": "silicate, aluminate and oxynitride glasses", "design": {"Al": 0, "Mg": 0, "Sr": 0, "La": 0, "Y": 40, "Sc": 0, "Ta": 0, "Ti": 0, "nitrogen": 0}, "nominal_atomic_percent": {"Si": 21.43, "Y": 14.29, "O": 64.29}, "method": "One small cell of this glass, which a learned potential quenched from the melt. r²SCAN in the DFT code relaxed the atoms without spin, in a cell whose volume the potential had set, and HSE06 was run on the result. A gap lies between a cell's highest filled and lowest empty levels at Γ, so tail and defect states count. The formation energy is from the elements' crystals and O₂ and N₂ molecules, with no correction. The quench is many orders of magnitude faster than any real melt's, and the glass has no hydrogen or pores, so a deposited film may be denser or lighter. This composition may crystallise or unmix when it is really melted.", "check_against_measurements": "None of these values has been checked against measurements.", "atoms_in_the_cell": {"O": 54, "Si": 18, "Y": 12}, "shows_crystalline_order": false, "formation_energy_ev_per_atom": -3.241, "r2scan_gap_ev": 4.756, "hse06_gap_ev": 5.801, "relaxation": {"converged": true, "steps": 7, "energy_change_ev": -0.145, "largest_force_left_ev_per_angstrom": 0.023}, "structure_from_the_learned_potential": {"cubic_cell_side_angstrom": 10.513, "positions_angstrom": {"O": [[1.642, 0.871, 7.296], [7.827, 2.474, 7.589], [1.17, 1.709, 9.791], [1.987, 4.513, 10.164], [9.82, 6.629, 3.76], [9.949, 5.921, 10.081], [9.811, 0.964, 0.886], [9.079, 9.019, 2.895], [10.397, 7.909, 8.009], [5.674, 5.302, 4.784], [7.691, 8.445, 8.379], [1.112, 2.894, 1.612], [1.773, 0.328, 1.47], [0.063, 4.088, 8.328], [3.645, 7.488, 4.604], [2.193, 2.38, 3.93], [0.465, 4.398, 3.815], [5.136, 8.68, 8.938], [7.296, 6.156, 0.446], [0.834, 7.241, 1.496], [3.706, 3.94, 5.521], [2.939, 8.893, 0.122], [6.077, 9.588, 6.657], [8.572, 4.508, 5.03], [6.624, 0.283, 9.052], [5.453, 5.144, 1.851], [5.224, 9.55, 4.29], [8.024, 4.983, 8.366], [5.94, 4.019, 6.986], [5.051, 7.613, 0.894], [6.481, 2.924, 3.24], [2.024, 5.642, 7.762], [8.163, 8.076, 5.255], [3.672, 0.973, 9.021], [2.598, 8.186, 7.536], [7.249, 1.525, 0.929], [3.751, 2.976, 1.101], [7.449, 0.543, 4.739], [2.83, 10.096, 5.253], [3.527, 6.741, 9.424], [2.497, 3.081, 7.991], [9.566, 8.63, 10.314], [8.956, 3.432, 10.233], [0.383, 8.572, 4.816], [6.209, 3.361, 9.59], [4.47, 0.096, 1.409], [2.631, 4.984, 2.284], [2.922, 8.982, 2.798], [4.505, 6.211, 6.98], [8.859, 4.818, 2.32], [9.985, 1.933, 3.522], [5.219, 1.437, 5.606], [9.596, 10.326, 8.221], [6.854, 7.265, 2.745]], "Si": [[9.247, 8.815, 8.729], [3.072, 9.898, 1.451], [6.13, 6.553, 1.486], [3.213, 6.756, 7.79], [4.859, 4.873, 6.111], [2.263, 1.543, 8.607], [0.771, 2.839, 3.378], [6.989, 3.722, 8.223], [9.413, 8.203, 4.276], [6.027, 0.068, 5.344], [3.605, 9.077, 4.306], [4.256, 8.037, 10.099], [9.36, 4.676, 9.277], [6.407, 9.428, 8.264], [1.622, 4.316, 8.571], [0.805, 1.399, 0.805], [9.425, 5.005, 3.8], [2.468, 3.928, 1.088]], "Y": [[9.073, 7.114, 1.402], [3.062, 1.785, 5.807], [5.2, 1.478, 10.463], [1.011, 9.375, 6.714], [8.415, 0.638, 2.611], [1.064, 7.369, 9.907], [7.262, 3.798, 1.226], [6.191, 7.424, 4.776], [4.49, 3.829, 3.262], [7.289, 2.811, 5.285], [8.558, 1.339, 9.486], [1.743, 6.814, 3.295]]}}, "structure_relaxed_by_dft": {"cubic_cell_side_angstrom": 10.513, "positions_angstrom": {"O": [[1.64, 0.857, 7.305], [7.832, 2.485, 7.594], [1.097, 1.732, 9.775], [1.979, 4.5, 10.187], [9.817, 6.651, 3.728], [9.965, 5.914, 10.058], [9.824, 0.919, 0.917], [9.051, 9.025, 2.889], [10.403, 7.912, 7.985], [5.676, 5.316, 4.786], [7.692, 8.452, 8.389], [1.104, 2.887, 1.633], [1.842, 0.366, 1.419], [0.07, 4.066, 8.31], [3.624, 7.499, 4.594], [2.129, 2.368, 3.966], [0.47, 4.435, 3.798], [5.146, 8.694, 8.964], [7.284, 6.187, 0.443], [0.843, 7.235, 1.488], [3.721, 3.928, 5.521], [2.942, 8.881, 0.123], [6.071, 9.586, 6.66], [8.583, 4.518, 4.995], [6.627, 0.305, 9.037], [5.472, 5.127, 1.858], [5.219, 9.55, 4.296], [8.03, 4.986, 8.359], [5.946, 4.013, 6.983], [5.02, 7.599, 0.922], [6.509, 2.917, 3.24], [2.023, 5.631, 7.805], [8.195, 8.084, 5.265], [3.596, 0.899, 9.116], [2.588, 8.154, 7.508], [7.27, 1.524, 0.92], [3.751, 2.953, 1.115], [7.428, 0.546, 4.741], [2.824, 10.108, 5.25], [3.541, 6.742, 9.425], [2.531, 3.051, 8.037], [9.591, 8.609, 10.289], [8.96, 3.441, 10.219], [0.392, 8.58, 4.779], [6.217, 3.367, 9.592], [4.533, 0.055, 1.408], [2.646, 4.987, 2.287], [2.913, 9.007, 2.797], [4.487, 6.197, 6.97], [8.862, 4.866, 2.286], [9.908, 2.014, 3.543], [5.197, 1.438, 5.62], [9.589, 10.318, 8.212], [6.832, 7.269, 2.755]], "Si": [[9.255, 8.808, 8.709], [3.117, 9.897, 1.441], [6.123, 6.549, 1.489], [3.214, 6.742, 7.802], [4.875, 4.865, 6.108], [2.238, 1.512, 8.641], [0.734, 2.866, 3.38], [6.994, 3.726, 8.229], [9.415, 8.216, 4.259], [6.01, 0.074, 5.352], [3.599, 9.082, 4.303], [4.262, 8.034, 10.111], [9.365, 4.673, 9.255], [6.415, 9.437, 8.266], [1.629, 4.28, 8.594], [0.799, 1.394, 0.812], [9.423, 5.031, 3.772], [2.475, 3.914, 1.108]], "Y": [[9.067, 7.12, 1.388], [3.041, 1.781, 5.817], [5.216, 1.472, 10.449], [0.99, 9.363, 6.695], [8.38, 0.647, 2.614], [1.049, 7.374, 9.882], [7.285, 3.818, 1.209], [6.225, 7.435, 4.784], [4.541, 3.829, 3.27], [7.344, 2.808, 5.296], [8.575, 1.352, 9.482], [1.704, 6.802, 3.295]]}}, "run_times": ["a learned potential's quench at 7 K/ps in LAMMPS, 4 melts to a run, 4 runs (398 to 403 atoms): 4,068 to 4,101 s each on 4 vCPUs (AMD EPYC).", "a learned potential's quench of 6 small cells in LAMMPS (81 atoms): 244 s on 4 vCPUs (AMD EPYC).", "r²SCAN relaxation, 6 runs (81 to 84 atoms): 30 to 94 s each on 16 vCPUs (Intel Xeon).", "r²SCAN single point, 6 runs (81 to 84 atoms): 11 to 18 s each on 16 vCPUs (Intel Xeon).", "HSE06 single point, 6 runs (81 to 84 atoms): 16 to 51 s each on 16 vCPUs (Intel Xeon)."]}